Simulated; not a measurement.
{"series": "Adsorption of Ru(EtCp)2 on monoclinic HfO₂(-111)", "what_changes": "how the surface is ended", "about": "These values are gathered from the members' own records, and the series may have further members that aren't given here. A pair of members is compared in the methods that have both. The methods disagree on it if two put it in opposite orders, each by more than any stated margin, and it's otherwise too close to tell if one is within that margin. Signs are counted likewise. A percentage is null where the mean size is within the margin. Agreement between methods doesn't show that they're right.", "quantities": [{"quantity": "adsorption energy, in eV", "methods_and_checks": ["Plane-wave PAW DFT, with one adsorbate in a periodic slab's cell. A learned potential proposed the poses, r²SCAN+rVV10 relaxed the best, and the other functionals took its lowest structure, which they relaxed again on metals and left as it was elsewhere, so another form may be lower in them. Each value is for the lowest structure found in which the adsorbate stays whole, counted from the clean slab and the free adsorbate, and is negative for binding. A member that reacted in every start, or in effect in its lowest structure, is missing. Reactions weren't searched for and no barrier was calculated, so a member with no remark on a lower product may be only metastable too. Members can also differ in their cell, as each one's coverage shows, and unlike surfaces in their slab's thickness and in how fully they're ended."], "members": [{"member": "bare monoclinic HfO₂(-111)", "note": "0.8 per nm²; C bonded to the surface's Hf at 2.91 Å; its class is unchecked against measurements", "r²SCAN+rVV10": -1.26, "rev-vdW-DF2": -0.95, "RPBE-D3": -1.0, "HSE06-D3": -1.42, "ωB97M-V": -1.35}, {"member": "chlorinated monoclinic HfO₂(-111), with 2.3 terminal Cl and 6.9 bridging Cl per nm²", "note": "0.8 per nm²; no bond to the surface; its class is unchecked against measurements", "r²SCAN+rVV10": -0.68, "rev-vdW-DF2": -0.61, "RPBE-D3": -0.67, "HSE06-D3": -0.87, "ωB97M-V": -0.8}, {"member": "fluorinated monoclinic HfO₂(-111), with 18.3 F per nm²", "note": "0.8 per nm²; no bond to the surface, with 1 Hf–F bond of the slab opened; counted from a metastable form of the clean slab; its class is unchecked against measurements", "r²SCAN+rVV10": -0.77, "rev-vdW-DF2": -0.57, "RPBE-D3": -0.61, "HSE06-D3": -0.89, "ωB97M-V": -0.82}, {"member": "hydroxylated monoclinic HfO₂(-111), with 2.3 terminal OH and 2.3 bridging OH per nm²", "note": "0.8 per nm²; C partly bonded to the surface's Hf at 2.94 Å; its class is unchecked against measurements", "r²SCAN+rVV10": -1.14, "rev-vdW-DF2": -0.87, "RPBE-D3": -0.96, "HSE06-D3": -1.29, "ωB97M-V": -1.21}, {"member": "hydroxylated monoclinic HfO₂(-111), with 2.3 terminal OH, 2.3 bridging OH and 2.3 H₂O per nm²", "note": "0.8 per nm²; no bond to the surface; its class is unchecked against measurements", "r²SCAN+rVV10": -0.95, "rev-vdW-DF2": -0.72, "RPBE-D3": -0.85, "HSE06-D3": -1.02, "ωB97M-V": -1.0}], "agreement": {"margin": 0.05, "all methods": {"on_each_member's_sign": {"agree": 5, "disagree": 0}, "on_each_pair's_order": {"agree": 8, "disagree": 1, "too_close_to_tell": 1}}, "rev-vdW-DF2 against r²SCAN+rVV10": {"on_each_member's_sign": {"agree": 5, "disagree": 0}, "on_each_pair's_order": {"agree": 9, "disagree": 0, "too_close_to_tell": 1}, "mean_difference": 0.216, "mean_absolute_difference_as_percent_of_the_mean_size": 22.5, "mean_absolute_difference_in_changes_between_members_as_percent_of_their_mean_size": 35.9}, "RPBE-D3 against r²SCAN+rVV10": {"on_each_member's_sign": {"agree": 5, "disagree": 0}, "on_each_pair's_order": {"agree": 8, "disagree": 1, "too_close_to_tell": 1}, "mean_difference": 0.142, "mean_absolute_difference_as_percent_of_the_mean_size": 14.8, "mean_absolute_difference_in_changes_between_members_as_percent_of_their_mean_size": 37.9}, "HSE06-D3 against r²SCAN+rVV10": {"on_each_member's_sign": {"agree": 5, "disagree": 0}, "on_each_pair's_order": {"agree": 9, "disagree": 0, "too_close_to_tell": 1}, "mean_difference": -0.138, "mean_absolute_difference_as_percent_of_the_mean_size": 14.4, "mean_absolute_difference_in_changes_between_members_as_percent_of_their_mean_size": 18.3}, "ωB97M-V against r²SCAN+rVV10": {"on_each_member's_sign": {"agree": 5, "disagree": 0}, "on_each_pair's_order": {"agree": 9, "disagree": 0, "too_close_to_tell": 1}, "mean_difference": -0.076, "mean_absolute_difference_as_percent_of_the_mean_size": 7.9, "mean_absolute_difference_in_changes_between_members_as_percent_of_their_mean_size": 11.8}}}]}